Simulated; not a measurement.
{"material": "amorphous Si₄₁Ta₃₆Mg₂₃ oxynitride with 7% N", "family": "silicate, aluminate and oxynitride glasses", "design": {"Al": 0, "Mg": 23, "Sr": 0, "La": 0, "Y": 0, "Sc": 0, "Ta": 36, "Ti": 0, "nitrogen": 7}, "nominal_atomic_percent": {"Si": 14.22, "Ta": 12.48, "Mg": 7.97, "O": 60.75, "N": 4.57}, "method": "One small cell of this glass, which a learned potential quenched from the melt. r²SCAN in the DFT code relaxed the atoms without spin, in a cell whose volume the potential had set, and HSE06 was run on the result. A gap lies between a cell's highest filled and lowest empty levels at Γ, so tail and defect states count. The formation energy is from the elements' crystals and O₂ and N₂ molecules, with no correction. The quench is many orders of magnitude faster than any real melt's, and the glass has no hydrogen or pores, so a deposited film may be denser or lighter. This composition may crystallise, unmix or lose nitrogen when it is really melted.", "check_against_measurements": "None of these values has been checked against measurements.", "atoms_in_the_cell": {"Mg": 7, "N": 3, "O": 47, "Si": 11, "Ta": 9}, "shows_crystalline_order": false, "formation_energy_ev_per_atom": -2.806, "r2scan_gap_ev": 3.128, "hse06_gap_ev": 4.113, "relaxation": {"converged": true, "steps": 20, "energy_change_ev": -0.322, "largest_force_left_ev_per_angstrom": 0.048}, "structure_from_the_learned_potential": {"cubic_cell_side_angstrom": 10.23, "positions_angstrom": {"Mg": [[3.461, 6.508, 1.067], [1.362, 4.065, 8.026], [4.196, 9.713, 0.958], [6.539, 1.204, 0.528], [4.427, 3.532, 0.936], [9.062, 6.047, 8.705], [0.944, 8.23, 0.492]], "N": [[6.383, 0.372, 5.434], [0.848, 1.615, 3.057], [6.101, 2.619, 4.215]], "O": [[8.136, 4.156, 9.452], [3.483, 4.748, 2.337], [2.53, 7.358, 9.658], [1.853, 6.634, 4.684], [7.372, 4.941, 3.029], [9.551, 7.939, 9.362], [10.122, 10.044, 0.555], [3.569, 0.244, 7.378], [2.814, 2.929, 8.407], [2.691, 2.543, 1.243], [5.779, 5.595, 7.583], [3.435, 1.83, 3.789], [5.19, 2.337, 6.788], [2.46, 5.704, 7.151], [5.538, 3.103, 9.269], [1.562, 8.127, 7.433], [9.054, 5.151, 6.847], [4.827, 0.746, 9.831], [8.507, 2.617, 2.889], [0.627, 4.11, 2.995], [1.535, 0.38, 5.72], [7.259, 7.553, 2.173], [10.134, 0.199, 7.977], [9.862, 2.962, 7.87], [7.218, 9.246, 0.092], [7.111, 6.579, 9.927], [6.242, 2.987, 1.567], [5.779, 8.048, 6.475], [7.797, 8.36, 4.856], [7.688, 2.755, 6.544], [0.067, 2.635, 0.148], [2.602, 4.147, 4.974], [9.699, 6.661, 3.565], [5.641, 0.305, 2.176], [6.882, 5.983, 5.254], [4.719, 5.295, 0.076], [8.145, 1.417, 9.494], [4.32, 6.134, 5.423], [1.647, 7.099, 1.988], [9.842, 3.071, 5.17], [2.018, 0.518, 9.411], [0.882, 8.851, 3.757], [0.735, 5.703, 8.875], [2.398, 10.049, 1.786], [4.99, 7.922, 0.877], [7.785, 9.339, 7.475], [3.777, 9.645, 4.183]], "Si": [[9.049, 2.772, 9.338], [9.069, 3.603, 6.508], [6.971, 9.109, 6.06], [6.6, 7.823, 0.693], [9.96, 2.84, 3.542], [0.999, 7.247, 3.452], [7.015, 3.349, 2.953], [6.442, 2.087, 5.799], [2.801, 5.658, 5.52], [1.84, 6.763, 8.324], [5.683, 6.46, 6.191]], "Ta": [[1.978, 0.147, 3.86], [8.783, 9.628, 9.095], [5.125, 0.767, 3.874], [7.849, 6.714, 3.753], [4.232, 1.793, 8.341], [1.256, 1.201, 0.819], [2.439, 3.454, 3.126], [6.188, 4.913, 9.267], [1.714, 10.003, 7.529]]}}, "structure_relaxed_by_dft": {"cubic_cell_side_angstrom": 10.23, "positions_angstrom": {"Mg": [[3.534, 6.488, 1.049], [1.192, 3.674, 8.813], [3.946, 9.772, 0.673], [6.566, 1.077, 0.591], [4.453, 3.374, 0.774], [9.049, 6.131, 8.717], [1.092, 8.312, 0.4]], "N": [[6.458, 0.393, 5.364], [0.784, 1.614, 3.152], [6.127, 2.609, 4.095]], "O": [[8.093, 4.175, 9.523], [3.539, 4.712, 2.244], [2.55, 7.088, 9.663], [1.775, 6.53, 4.679], [7.397, 4.967, 2.911], [9.605, 8.004, 9.397], [10.021, 10.161, 0.62], [3.687, 0.075, 7.559], [2.717, 2.609, 8.437], [2.578, 2.557, 1.185], [5.742, 5.67, 7.507], [3.414, 1.817, 3.722], [5.078, 2.295, 6.552], [2.564, 5.649, 7.145], [5.521, 3.211, 8.971], [1.543, 8.01, 7.511], [8.8, 5.249, 6.938], [4.807, 1.006, 9.907], [8.55, 2.695, 2.856], [0.696, 4.13, 3.004], [1.646, 0.453, 5.927], [7.136, 7.595, 2.106], [0.071, 0.248, 8.143], [9.738, 3.004, 7.88], [7.206, 9.308, 0.055], [7.087, 6.68, 9.819], [6.287, 2.933, 1.463], [5.892, 8.107, 6.469], [7.843, 8.368, 4.773], [7.613, 2.838, 6.516], [0.107, 2.658, 0.042], [2.768, 4.163, 4.906], [9.692, 6.738, 3.44], [5.541, 0.234, 2.159], [6.802, 6.032, 5.099], [4.821, 5.25, 0.083], [8.089, 1.427, 9.501], [4.278, 6.333, 5.364], [1.712, 7.222, 2.007], [9.776, 3.294, 5.188], [2.135, 9.978, 9.684], [0.968, 8.851, 3.934], [0.688, 5.565, 8.81], [2.366, 10.133, 1.965], [4.927, 8.02, 0.732], [7.931, 9.395, 7.395], [3.794, 9.678, 4.344]], "Si": [[8.965, 2.782, 9.357], [8.979, 3.727, 6.56], [7.066, 9.152, 5.994], [6.538, 7.893, 0.596], [9.953, 2.936, 3.606], [1.016, 7.276, 3.464], [7.026, 3.373, 2.849], [6.452, 2.108, 5.695], [2.83, 5.658, 5.53], [1.864, 6.573, 8.311], [5.683, 6.542, 6.123]], "Ta": [[2.023, 0.157, 4.124], [8.833, 9.677, 9.08], [5.122, 0.773, 3.827], [7.821, 6.753, 3.639], [4.307, 1.777, 8.218], [1.139, 1.156, 1.203], [2.502, 3.489, 3.108], [6.212, 4.951, 9.169], [1.838, 9.848, 7.759]]}}, "run_times": ["a learned potential's quench at 7 K/ps in LAMMPS, 4 melts to a run, 4 runs (401 to 404 atoms): 2,762 to 2,803 s each on 4 vCPUs (AMD EPYC).", "a learned potential's quench of 6 small cells in LAMMPS (81 atoms): 350 s on 4 vCPUs (AMD EPYC).", "r²SCAN relaxation, 6 runs (77 to 82 atoms): 67 to 147 s each on 16 vCPUs (AMD EPYC, Intel Xeon).", "r²SCAN single point, 6 runs (77 to 82 atoms): 8 to 13 s each on 16 vCPUs (Intel Xeon).", "HSE06 single point, 6 runs (77 to 82 atoms): 22 to 29 s each on 16 vCPUs (Intel Xeon)."]}